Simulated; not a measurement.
{"subject": "a clean grain boundary", "material": "Si (diamond)", "boundary": "Σ29 (520)[001] symmetric tilt boundary", "method": "Plane-wave PAW DFT in our DFT code, at 0 K, without vibrations or spin–orbit coupling. The cell is a periodic bicrystal of 120 atoms, with two equivalent boundaries about 15 Å apart. r²SCAN relaxed its atoms (to 0.01 eV/Å, from a shaken start in place of the program's test for saddles) and its third vector, with the other two held at r²SCAN's bulk lattice. The boundary's energy is the bicrystal's excess over the perfect crystal, on the same k-points in the plane. The work of separation is the energy to part one boundary into two faces in the same repeat, so it has no plastic work and no larger reconstruction. The faces are as the cut leaves them, and may keep part of the boundary. r²SCAN relaxed the faces on a coarser mesh, and their energy is on the bicrystal's. The values in HSE06 and PBEsol are single points on r²SCAN's structures, scaled evenly to each method's own bulk volume. The bicrystal's mesh has 5 k-points (3 in HSE06), a Gaussian smearing of 0.01 eV is extrapolated to none, and the smooth cutoff's middle is 450 eV in r²SCAN, 300 eV in HSE06 and 450 eV in PBEsol. The search for lower electronic states was on for these energies.", "search": "Potentials only proposed the structures. 960 trials, many with annealing, varied the grains' slide and the boundary's number of atoms, in repeats of up to 2 coincidence cells. Most ran on Tersoff's and Kumagai's potentials for silicon, scaled to this lattice, and the learned potential PET-MAD ranked the best. The first two searches, which were independent, ended on the same energy. r²SCAN relaxed 3 candidates, and this is the lowest that ended soundly, or the simplest within 0.003 J/m² plus 0.7% of it. The cut is the weakest that the potential found among 90 flat and wavy ones, with the two weakest compared in r²SCAN.", "lab_check": "Our energies of semiconductors' boundaries have no lab check, as we found no usable measurement in Si or Ge.", "our_tests": "These are of samples from all our crystals. Of 62 boundaries searched again, about three times as long and from other seeds, 4 fell by 3 to 5% in energy and no other by over 1%. In 30, grains 1.7 times as thick changed the energy by 1.3% on average (at most 6.5%), and the excess volume by 0.03 Å (10% of its mean). Relaxing 13 again, with no symmetry and the program's own tolerances and test for saddles, left 12 within 0.5%, while one grain of the other transformed. On six, VASP's r²SCAN was within 3% of our DFT code's in the work of separation, and in the energy within 4%, or 0.003 J/m² for a twin of 0.02.", "doubts": ["Its work of separation is an upper bound, as a larger repeat or a further search may find a weaker cut."], "geometry": {"relation": "The upper grain is the lower one turned by 180° about the boundary's normal.", "disorientation_deg": 43.6, "lower_grain's_directions": {"x": "[001]", "y": "[2-50]"}, "r²SCAN_lattice_constants_A": [5.444, 5.444, 5.444], "in_series": ["symmetric tilt about [001], at 43.6° (the tilt angle, which is 0° on (100))"]}, "boundary_energy_J_m2": {"r²SCAN": 0.54, "HSE06": 0.529, "PBEsol": 0.44}, "work_of_separation_J_m2": {"r²SCAN": 2.72, "HSE06": 2.71, "PBEsol": 2.56}, "agreement": "The methods agree on the sign of the boundary's energy, and span 19% of r²SCAN's value. The methods agree on the sign of the work of separation, and span 6% of r²SCAN's value.", "r²SCAN_form": {"about": "A bond joins atoms within 2.95 Å. An atom is disturbed if its nearest shells, of twelve or more atoms, lie, as a root mean square, over a tenth of the shortest bond from their places in either grain. A hole's radius is the distance from its middle to the nearest nucleus. Counts are for one boundary.", "excess_volume_A3_per_A2": 0.09, "repeat_in_coincidence_cells": 1, "repeat's_area_A2": 79.8, "the_boundary's_plane_is": "no mirror or glide plane", "disturbed_atoms_per_nm2": 36.3, "net_bonds_missing_per_nm2": 0.0, "bonds_cut_in_separation_per_nm2": 10.0, "shortest_distances_A": {"bicrystal": {"Si–Si": 2.29}, "bulk": {"Si–Si": 2.36}}, "roomiest_hole's_radius_A": {"bicrystal": 2.58, "bulk": 2.36}}, "r²SCAN_sites": {"about": "The 12 most disturbed of the boundary's unlike sites, and then the bulk's.", "columns": ["element", "height_over_the_boundary_A", "in_each_repeat", "bonds", "shortest_bond_A", "mean_bond_A", "voronoi_volume_A3"], "rows": [["Si", -0.63, 1, 4, 2.32, 2.36, 20.8], ["Si", 0.59, 1, 4, 2.3, 2.36, 20.2], ["Si", 0.17, 1, 4, 2.36, 2.4, 21.6], ["Si", 0.76, 1, 4, 2.38, 2.4, 21.6], ["Si", -1.14, 1, 4, 2.33, 2.37, 20.8], ["Si", -0.09, 1, 4, 2.29, 2.35, 20.0], ["Si", 1.39, 1, 4, 2.31, 2.35, 19.9], ["Si", -0.43, 1, 4, 2.34, 2.4, 21.6], ["Si", -1.24, 1, 4, 2.3, 2.31, 19.2], ["Si", -2.13, 1, 4, 2.31, 2.35, 20.3], ["Si", 1.73, 1, 4, 2.34, 2.37, 20.7], ["Si", 0.78, 1, 4, 2.32, 2.35, 19.8], ["Si", "bulk", null, 4, 2.36, 2.36, 20.2]]}, "band_edges_eV": {"about": "The bicrystal's levels are of its sampled k-points alone, which can miss their extremes by tenths of an eV, and a level within about 0.05 eV of an edge can't be told from it. The grains' edges are the perfect crystal's, aligned by the potentials at the atoms in their middles, and where the grains differ, the edge nearer to midgap is taken, and their offset alone narrows the cell's gap. A level beyond its edge, or a gap wider than the crystal's, comes from that sampling or the thin grains, and means only that no level was found in the gap there.", "r²SCAN": {"gap": 1.01, "the_perfect_crystal's_gap": 0.78, "highest_filled_level_over_the_valence_edge": -0.16, "lowest_empty_level_over_the_conduction_edge": 0.07}, "HSE06": {"gap": 1.37, "the_perfect_crystal's_gap": 1.14, "highest_filled_level_over_the_valence_edge": -0.16, "lowest_empty_level_over_the_conduction_edge": 0.07}, "PBEsol": {"gap": 0.73, "the_perfect_crystal's_gap": 0.48, "highest_filled_level_over_the_valence_edge": -0.17, "lowest_empty_level_over_the_conduction_edge": 0.09}}, "r²SCAN_other_forms": [{"repeat_in_coincidence_cells": 1, "boundary_energy_J_m2": 0.602, "excess_volume_A3_per_A2": 0.04}, {"repeat_in_coincidence_cells": 1, "boundary_energy_J_m2": 0.604, "excess_volume_A3_per_A2": 0.16}], "r²SCAN_structure": {"about": "The relaxed bicrystal, in Cartesian Å. One boundary lies at z = 15.26, and the other at about 0.", "cell": [[5.444, 0.0, 0.0], [-2.722, 14.659, 0.0], [0.0, 0.0, 30.51]], "atoms": ["Si 3.47 9.13 0.17", "Si 2.65 1.55 0.59", "Si -0.13 7.63 0.76", "Si -0.97 11.19 0.78", "Si 4.48 2.86 1.39", "Si -2.36 13.01 1.43", "Si 1.70 8.82 1.73", "Si 3.13 4.71 1.82", "Si 1.64 0.21 2.22", "Si 0.42 10.60 2.55", "Si -1.01 6.44 2.63", "Si 0.32 1.97 3.09", "Si 1.73 12.40 3.26", "Si 3.02 8.08 3.53", "Si 1.72 3.84 3.59", "Si 0.34 14.16 3.97", "Si -1.02 9.83 4.26", "Si 0.35 5.60 4.39", "Si 4.37 1.28 4.79", "Si 3.08 11.61 5.02", "Si 1.69 7.31 5.31", "Si 3.04 3.11 5.43", "Si -1.02 13.39 5.75", "Si 0.32 9.07 6.06", "Si 4.43 4.86 6.19", "Si 0.33 0.52 6.49", "Si 1.71 10.84 6.78", "Si 3.06 6.57 7.08", "Si 1.67 2.33 7.19", "Si 0.36 12.62 7.51", "Si -1.01 8.32 7.86", "Si 0.33 4.10 7.98", "Si 1.69 14.43 8.22", "Si 3.05 10.08 8.57", "Si 1.70 5.81 8.87", "Si 3.05 1.57 8.93", "Si -1.01 11.85 9.27", "Si 0.34 7.55 9.66", "Si 4.37 3.35 9.71", "Si -2.34 13.67 9.92", "Si 1.73 9.30 10.39", "Si 3.05 5.06 10.68", "Si 1.68 0.82 10.69", "Si 0.32 11.05 11.06", "Si 0.29 2.61 11.44", "Si -1.02 6.82 11.49", "Si 1.72 12.84 11.57", "Si 3.08 8.61 12.24", "Si 0.43 14.62 12.31", "Si 1.63 4.29 12.45", "Si -0.96 10.39 12.97", "Si 4.38 1.73 13.13", "Si 0.32 6.08 13.34", "Si 3.08 12.25 13.34", "Si -0.99 14.00 14.01", "Si 1.74 7.88 14.08", "Si 2.53 2.86 14.11", "Si 0.72 1.34 14.62", "Si 0.49 9.75 14.83", "Si 1.83 11.64 15.16", "Si -0.75 5.53 15.43", "Si 0.07 13.11 15.84", "Si 2.85 7.03 16.01", "Si 3.69 3.47 16.03", "Si -1.76 11.79 16.65", "Si 5.09 1.65 16.69", "Si 1.03 5.84 16.98", "Si -0.41 9.95 17.07", "Si 1.08 14.45 17.47", "Si 2.30 4.06 17.80", "Si 3.73 8.22 17.89", "Si 2.40 12.69 18.34", "Si 1.00 2.26 18.51", "Si -0.30 6.58 18.79", "Si 1.00 10.82 18.85", "Si 2.39 0.50 19.22", "Si 3.74 4.83 19.52", "Si 2.37 9.06 19.65", "Si -1.65 13.38 20.05", "Si -0.36 3.04 20.27", "Si 1.03 7.35 20.56", "Si -0.32 11.55 20.68", "Si 3.74 1.26 21.01", "Si 2.40 5.59 21.31", "Si -1.71 9.80 21.45", "Si 2.39 14.14 21.74", "Si 1.01 3.82 22.03", "Si -0.34 8.09 22.33", "Si 1.05 12.33 22.44", "Si 2.36 2.04 22.76", "Si 3.73 6.34 23.11", "Si 2.40 10.56 23.24", "Si 1.03 0.23 23.48", "Si -0.32 4.58 23.83", "Si 1.02 8.85 24.12", "Si -0.32 13.09 24.19", "Si 3.73 2.81 24.53", "Si 2.39 7.11 24.92", "Si -1.65 11.31 24.97", "Si 5.07 0.99 25.17", "Si 0.99 5.36 25.65", "Si -0.32 9.60 25.94", "Si 1.04 13.84 25.95", "Si 2.40 3.61 26.32", "Si 2.43 12.04 26.70", "Si 3.74 7.84 26.75", "Si 1.01 1.82 26.83", "Si -0.36 6.05 27.50", "Si 2.30 0.04 27.56", "Si 1.09 10.37 27.71", "Si 3.68 4.27 28.22", "Si -1.66 12.93 28.38", "Si 2.40 8.58 28.59", "Si -0.36 2.41 28.59", "Si 3.71 0.66 29.27", "Si 0.98 6.78 29.33", "Si 0.20 11.80 29.37", "Si 2.00 13.32 29.88", "Si 2.23 4.91 30.08", "Si 0.89 3.02 30.42"]}, "run_times": ["search for the boundary's low forms, on Tersoff's potential for silicon (in LAMMPS) and the learned potential PET-MAD: 623 s on 16 vCPUs (AMD EPYC).", "search for the boundary's low forms, on Kumagai's potential for silicon (in LAMMPS) and the learned potential PET-MAD: 492 s on 16 vCPUs (AMD EPYC).", "r²SCAN relaxation of the bulk, in our DFT code (2 atoms): 4 s on 16 vCPUs (AMD EPYC).", "r²SCAN relaxation of one form of the boundary, with single points of it and of the perfect crystal, in our DFT code, 3 runs (120 atoms): 48 to 68 s each on 16 vCPUs (AMD EPYC, Intel Xeon).", "r²SCAN single points of the bicrystal and the perfect crystal, in our DFT code, 3 runs (120 atoms): 82 to 105 s each on 16 vCPUs (AMD EPYC).", "search for the weakest cut, on the learned potential PET-MAD (120 atoms): 70 s on 16 vCPUs (AMD EPYC).", "r²SCAN relaxation and single point of the cleaved cell, in our DFT code, 2 runs (120 atoms): 189 to 204 s each on 16 vCPUs (AMD EPYC).", "HSE06 relaxation of the bulk, in our DFT code (2 atoms): 17 s on 16 vCPUs (AMD EPYC).", "HSE06 single points of the bicrystal and the perfect crystal, in our DFT code (120 atoms): 20 s on one H200.", "HSE06 single point of the cleaved cell, in our DFT code (120 atoms): 18 s on one H200.", "PBEsol relaxation of the bulk, in our DFT code (2 atoms): 4 s on 16 vCPUs (AMD EPYC).", "PBEsol single points of the bicrystal and the perfect crystal, in our DFT code (120 atoms): 65 s on 16 vCPUs (AMD EPYC).", "PBEsol single point of the cleaved cell, in our DFT code (120 atoms): 61 s on 16 vCPUs (AMD EPYC)."]}